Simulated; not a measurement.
{"series": "Adsorption of SiMe3(NMe2) on H-ended Ge", "what_changes": "the face", "about": "These values are gathered from the members' own records, and the series may have further members that aren't given here. A pair of members is compared in the methods that have both. The methods disagree on it if two put it in opposite orders, each by more than any stated margin, and it's otherwise too close to tell if one is within that margin. Signs are counted likewise. A percentage is null where the mean size is within the margin. Agreement between methods doesn't show that they're right.", "quantities": [{"quantity": "adsorption energy, in eV", "methods_and_checks": ["Plane-wave PAW DFT, with one adsorbate in a periodic slab's cell. A learned potential proposed the poses, r²SCAN+rVV10 relaxed the best, and the other functionals took its lowest structure, which they relaxed again on metals and left as it was elsewhere, so another form may be lower in them. Each value is for the lowest structure found in which the adsorbate stays whole, counted from the clean slab and the free adsorbate, and is negative for binding. A member that reacted in every start, or in effect in its lowest structure, is missing. Reactions weren't searched for and no barrier was calculated, so a member with no remark on a lower product may be only metastable too. Members can also differ in their cell, as each one's coverage shows, and unlike surfaces in their slab's thickness and in how fully they're ended."], "members": [{"member": "Ge(100)-(2×1), with one H on each dimer atom", "note": "0.8 per nm²; no bond to the surface; its class is unchecked against measurements", "r²SCAN+rVV10": -0.47, "rev-vdW-DF2": -0.44, "RPBE-D3": -0.45, "HSE06-D3": -0.59, "ωB97M-V": -0.53}, {"member": "Ge(110), with one H on each top Ge atom", "note": "0.7 per nm²; no bond to the surface; its class is unchecked against measurements", "r²SCAN+rVV10": -0.43, "rev-vdW-DF2": -0.42, "RPBE-D3": -0.43, "HSE06-D3": -0.54, "ωB97M-V": -0.5}, {"member": "Ge(111), with one H on each top Ge atom", "note": "0.8 per nm²; no bond to the surface; its class is unchecked against measurements", "r²SCAN+rVV10": -0.41, "rev-vdW-DF2": -0.4, "RPBE-D3": -0.42, "HSE06-D3": -0.54, "ωB97M-V": -0.47}], "agreement": {"margin": 0.05, "all methods": {"on_each_member's_sign": {"agree": 3, "disagree": 0}, "on_each_pair's_order": {"agree": 0, "disagree": 0, "too_close_to_tell": 3}}, "rev-vdW-DF2 against r²SCAN+rVV10": {"on_each_member's_sign": {"agree": 3, "disagree": 0}, "on_each_pair's_order": {"agree": 0, "disagree": 0, "too_close_to_tell": 3}, "mean_difference": 0.0167, "mean_absolute_difference_as_percent_of_the_mean_size": 3.8, "mean_absolute_difference_in_changes_between_members_as_percent_of_their_mean_size": null}, "RPBE-D3 against r²SCAN+rVV10": {"on_each_member's_sign": {"agree": 3, "disagree": 0}, "on_each_pair's_order": {"agree": 0, "disagree": 0, "too_close_to_tell": 3}, "mean_difference": 0.00333, "mean_absolute_difference_as_percent_of_the_mean_size": 2.3, "mean_absolute_difference_in_changes_between_members_as_percent_of_their_mean_size": null}, "HSE06-D3 against r²SCAN+rVV10": {"on_each_member's_sign": {"agree": 3, "disagree": 0}, "on_each_pair's_order": {"agree": 0, "disagree": 0, "too_close_to_tell": 3}, "mean_difference": -0.12, "mean_absolute_difference_as_percent_of_the_mean_size": 27.5, "mean_absolute_difference_in_changes_between_members_as_percent_of_their_mean_size": null}, "ωB97M-V against r²SCAN+rVV10": {"on_each_member's_sign": {"agree": 3, "disagree": 0}, "on_each_pair's_order": {"agree": 1, "disagree": 0, "too_close_to_tell": 2}, "mean_difference": -0.0633, "mean_absolute_difference_as_percent_of_the_mean_size": 14.5, "mean_absolute_difference_in_changes_between_members_as_percent_of_their_mean_size": null}}}]}